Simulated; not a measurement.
{"material": "Pm-3m ZrIr₃(110) on F-43m LiZnP(110)", "family": "metals on semiconductors and insulators", "design": {"substrate": "LiZnP", "film": "ZrIr3", "fit": 1}, "method": "One abrupt interface between two stoichiometric slabs in vacuum, at 0 K, with the film strained to the substrate. Indices are on the axes of each space group's standard setting. Each crystal was relaxed beforehand in r²SCAN+rVV10 in VASP. The learned potential PET-MAD ranked its faces and endings, and with D3 chose the arrangement, and but for magnetic metals and some other magnets set the film's thinning and inner displacements and each slab's far face, which DFT holds as they are. r²SCAN+rVV10 in our DFT code (PAW, 480 eV, dipole correction) relaxed up to 6 Å on each side of the interface, and the same atoms of each slab alone, for up to three pairs of endings. The values are those of the pair with the highest work of separation less the cost of its two cuts, which is the potential's less what the bare slabs gain in DFT. Band edges are those of the unstrained bulk crystals in HSE06, plus any spin–orbit shift from r²SCAN in VASP, lined up by the atoms' potentials in each slab's middle, and followed to the interface along any field there.", "check_against_measurements": {"summary": "The barriers were compared with published measurements on 249 pairs, whatever face was measured and with a pair's two barriers related by its measured gap, and were 0.45 eV off for electrons and 0.53 for holes (root mean square), with the largest misses on wide gaps. Their differences between two substrates under one metal beat predicting none, though for electrons only narrowly without the gaps of over 5 eV, but those between two metals on one substrate didn't: they were 0.44 eV off against 0.38, though 70% of those measured at 0.2 eV or more had the right sign. The works were compared with those of 62 pairs, mostly from liquid drops on ceramics or glass and then raised by 28% (the median by which the solid metals' calculated surface energies exceed their liquids' measured surface tensions), and were 0.76 J/m² too high on average, most of all on nitrides, SiC and diamond, and their differences were worse than predicting none (1.04 against 0.54 J/m²). The dipole is unchecked. Where two metals' barriers were calculated to differ by 0.65 eV or more, the measured difference was typically a third of that, so a ranking of metals is the calculation's, and may not hold in real contacts. The 25 electron barriers that were calculated at 0.6 eV or less, with 1.5 eV or more for holes, were 0.5 eV too low on average. About a fifth of the library was added after this comparison: most of its magnets, ordered alloys and semimetals, every crystal of over 24 atoms, and those with Pr, Nd or a noble gas. Eleven electron barriers with those metals, seven of them Cr's, were then 0.77 eV off, or 0.43 without Cr on BN, which was 2.2 eV too low. Three more were stopped unfinished.", "properties": {"electron barrier": {"bar": "missed, with an error in a change of substrate of 0.63 eV, against a bar of 0.40 and 1.31 for predicting no change", "least_change_taken_as_resolved": "0.65 eV"}, "hole barrier": {"bar": "missed, with an error in a change of substrate of 0.80 eV, against a bar of 0.40 and 1.71 for predicting no change", "least_change_taken_as_resolved": "0.8 eV"}}, "failed": {"a barrier's change between two metals on one substrate": "an error of 0.44 eV, against a bar of 0.40 and 0.38 for predicting no change", "work of separation": "an error in a change of 1.04 J/m², against a bar of 0.45 and 0.54 for predicting no change"}}, "known_limit": "Against measurements of liquid metals on crystals with a gap, this method's works of separation did worse than predicting no change. They are those of ideal, clean faces, and can be many times the measured ones, above all on diamond, SiC and nitrides. Our DFT code often warns that a k-mesh, which is shifted off Γ, lacks the crystal's symmetry. For 107 bulk crystals with that warning, the HSE06 gaps were within 0.1 eV of VASP's. Its effect on the slabs is untested.", "warnings": ["Nothing tests how far the two crystals would react in time, or whether this interface could be grown. Other faces, endings or oxygen contents can give very different values."], "substrate": {"formula": "LiZnP", "space_group": "F-43m", "lattice_lengths_A": [5.689, 5.689, 5.689], "face": "(110)", "cells_in_the_ending": 1, "outer_planes_before_relaxing": "LiZnP, LiZnP at 2.0 Å", "on_the_relaxed_bare_face": "each element's outermost atom lies at a depth of 0.0 Å for Li, 0.2 Å for P and 0.7 Å for Zn", "hse06_gap_eV": 1.85, "r2scan_rvv10_gap_without_spin_orbit_coupling_eV": 1.52, "spin_orbit_coupling_included": true, "bare_ionisation_energy_eV": 4.46, "bare_electron_affinity_eV": 2.61}, "film": {"formula": "ZrIr3", "space_group": "Pm-3m", "lattice_lengths_A": [3.943, 3.943, 3.943], "face": "(110)", "cells_in_the_ending": 1, "outer_planes_before_relaxing": "Ir₂, ZrIr at 1.4 Å, Ir₂ at 2.8 Å", "on_the_relaxed_bare_face": "each element's outermost atom lies at a depth of 0.0 Å for Ir and 1.2 Å for Zr", "note": "The lattice lengths are the unstrained crystal's, and the bare levels the strained film's.", "bare_work_function_eV": 4.73}, "fit": "1 cell of ZrIr₃(110) on 1 of LiZnP(110), with [001] along [1-10], in 22.9 Å² and 53 atoms; the film is strained by +2.0% and +2.0% in the plane and −0.8% along its normal", "values": {"electron_barrier_eV": 0.95, "hole_barrier_eV": 0.91, "work_of_separation_J_per_m2": 3.35, "shortest_distance_across_A": 2.23, "interface_dipole_eV": 1.18}, "standard_errors": {}, "definitions": {"electron_barrier_eV": "The substrate's conduction edge less the Fermi level.", "hole_barrier_eV": "The Fermi level less the substrate's valence edge.", "work_of_separation_J_per_m2": "The energy to part the interface into two relaxed slabs, with the film still strained.", "shortest_distance_across_A": "The shortest distance between an atom of the substrate and one of the film.", "interface_dipole_eV": "How far joining raises the film's levels against the substrate's, from where a common vacuum level puts them."}, "search": ["the learned potential PET-MAD, with D3's dispersion, relaxed 32 placings of 2 pairs of endings, and has a work of separation of 3.62 J/m² for this one", "LiZnP ends, before relaxing and in one cell of its face, in LiZnP, LiZnP at 2.0 Å", "ZrIr₃ ends, before relaxing and in one cell of its face, in Ir₂, ZrIr at 1.4 Å, Ir₂ at 2.8 Å"], "other_endings": ["in the same DFT with ZrIr₃ ending in ZrIr, Ir₂ at 1.4 Å, ZrIr at 2.8 Å, which ranks 1.24 J/m² behind: electron barrier 0.87 eV, hole barrier 0.98 eV, dipole +0.49 eV and work of separation 2.13 J/m², with a bare work function of 3.97 eV for ZrIr₃ and Ir–P nearest across (its joined cell's furthest atom, of Li, moved 0.47 Å)"], "bonding": "shortest distance across 2.23 Å (Ir–P, the film's atom first); contacts within 1.17 times their covalent radii and 0.7 Å of both atoms' shortest: Ir–P 8.7 per nm² at 2.23–2.32 Å, Ir–Zn 8.7 per nm² at 2.58 Å, Ir–Li 13.1 per nm² at 2.61–3.13 Å", "structure": {"cell_A": [[4.023, 0.0, 0.0], [0.0, 5.689, 0.0], [0.0, 0.0, 48.0]], "symbols": "Li Zn P Li Zn P Li Zn P Li Zn P Li Zn P Li Zn P Li Zn P Li Zn P Li Zn P Li Zn P Li Zn P Zr Ir Ir Ir Zr Ir Ir Ir Zr Ir Ir Ir Zr Ir Ir Ir Zr Ir Ir Ir", "substrate_atoms": 33, "positions_from_the_learned_potential_A": [[0.0, 5.63, 6.87], [0.0, 2.5, 7.5], [2.01, 1.41, 7.06], [2.01, 2.89, 9.15], [2.01, 0.05, 9.05], [0.0, 4.3, 9.05], [0.0, 5.68, 11.09], [0.0, 2.83, 11.1], [2.01, 1.42, 11.11], [2.01, 2.84, 13.1], [2.01, 0.0, 13.1], [0.0, 4.27, 13.1], [0.0, 0.0, 15.11], [0.0, 2.84, 15.11], [2.01, 1.42, 15.11], [2.01, 2.84, 17.12], [2.01, 0.0, 17.12], [0.0, 4.27, 17.12], [0.0, 0.0, 19.13], [0.0, 2.84, 19.13], [2.01, 1.42, 19.13], [2.01, 2.84, 21.14], [2.01, 0.0, 21.14], [0.0, 4.27, 21.14], [0.0, 0.01, 23.13], [4.02, 2.85, 23.14], [2.01, 1.43, 23.15], [2.01, 2.8, 25.21], [2.01, 5.65, 25.09], [4.02, 4.26, 25.14], [0.0, 5.37, 27.36], [4.02, 2.83, 27.16], [2.01, 1.32, 27.17], [4.02, 1.47, 41.13], [4.02, 4.31, 41.07], [2.01, 0.05, 39.92], [2.01, 2.88, 39.92], [4.02, 4.31, 38.44], [4.02, 1.47, 38.5], [2.01, 2.88, 37.1], [2.01, 0.05, 37.1], [4.02, 1.47, 35.71], [4.02, 4.31, 35.71], [2.01, 0.05, 34.33], [2.01, 2.89, 34.33], [4.02, 4.31, 32.93], [4.02, 1.47, 32.94], [2.01, 2.88, 31.57], [2.01, 0.06, 31.6], [4.02, 1.47, 30.19], [4.02, 4.3, 30.15], [2.01, 5.63, 28.92], [2.01, 2.97, 28.82]], "relaxed_positions_A": [[0.0, 5.63, 6.87], [0.0, 2.5, 7.5], [2.01, 1.41, 7.06], [2.01, 2.89, 9.15], [2.01, 0.05, 9.05], [0.0, 4.3, 9.05], [0.0, 5.68, 11.09], [0.0, 2.83, 11.1], [2.01, 1.42, 11.11], [2.01, 2.84, 13.1], [2.01, 0.0, 13.1], [0.0, 4.27, 13.1], [0.0, 0.0, 15.11], [0.0, 2.84, 15.11], [2.01, 1.42, 15.11], [2.01, 2.84, 17.12], [2.01, 0.0, 17.12], [0.0, 4.27, 17.12], [0.0, 0.0, 19.13], [0.0, 2.84, 19.13], [2.01, 1.42, 19.13], [2.01, 2.84, 21.14], [2.01, 0.0, 21.14], [0.0, 4.27, 21.14], [-0.0, 0.0, 23.14], [4.02, 2.85, 23.16], [2.01, 1.43, 23.16], [2.01, 2.8, 25.24], [2.01, 5.64, 25.09], [4.02, 4.26, 25.15], [-0.0, 5.47, 27.29], [4.02, 2.91, 27.24], [2.01, 1.32, 27.24], [4.02, 1.46, 41.14], [4.02, 4.3, 41.07], [2.01, 0.04, 39.92], [2.01, 2.87, 39.93], [4.02, 4.3, 38.45], [4.02, 1.46, 38.51], [2.01, 2.87, 37.11], [2.01, 0.05, 37.11], [4.02, 1.46, 35.72], [4.02, 4.3, 35.72], [2.01, 0.04, 34.34], [2.01, 2.88, 34.34], [4.02, 4.3, 32.96], [4.02, 1.46, 32.96], [2.01, 2.86, 31.58], [2.01, 0.05, 31.6], [4.02, 1.45, 30.23], [4.02, 4.29, 30.19], [2.01, 5.58, 28.95], [2.01, 2.99, 28.85]], "largest_force_eV_per_A": 0.022}, "run_times": ["structure search with the learned potential PET-MAD and D3 (53 atoms): 158 s on 16 vCPUs (AMD EPYC).", "r²SCAN+rVV10 potentials and edges of a bulk crystal in our DFT code (3 atoms): 5 s on 16 vCPUs (AMD EPYC).", "HSE06 band edges of a bulk crystal in our DFT code (3 atoms): 6 s on 16 vCPUs (AMD EPYC).", "r²SCAN+rVV10 relaxation of a slab in our DFT code, 5 runs (20 to 53 atoms): 26 to 142 s each on 16 vCPUs (AMD EPYC).", "r²SCAN+rVV10 single point of a slab in our DFT code, 5 runs (20 to 53 atoms): 24 to 106 s each on 16 vCPUs (AMD EPYC)."]}